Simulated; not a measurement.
{"material": "amorphous Y₄₀Al₃₅Si₂₅ oxide", "family": "silicate, aluminate and oxynitride glasses", "design": {"Al": 35, "Mg": 0, "Sr": 0, "La": 0, "Y": 40, "Sc": 0, "Ta": 0, "Ti": 0, "nitrogen": 0}, "nominal_atomic_percent": {"Y": 15.24, "Al": 13.33, "Si": 9.52, "O": 61.91}, "method": "One small cell of this glass, which a learned potential quenched from the melt. r²SCAN in the DFT code relaxed the atoms without spin, in a cell whose volume the potential had set, and HSE06 was run on the result. A gap lies between a cell's highest filled and lowest empty levels at Γ, so tail and defect states count. The formation energy is from the elements' crystals and O₂ and N₂ molecules, with no correction. The quench is many orders of magnitude faster than any real melt's, and the glass has no hydrogen or pores, so a deposited film may be denser or lighter. This composition may crystallise or unmix when it is really melted.", "check_against_measurements": "None of these values has been checked against measurements.", "atoms_in_the_cell": {"Al": 11, "O": 49, "Si": 8, "Y": 11}, "shows_crystalline_order": false, "formation_energy_ev_per_atom": -3.321, "r2scan_gap_ev": 4.561, "hse06_gap_ev": 5.623, "relaxation": {"converged": true, "steps": 7, "energy_change_ev": -0.079, "largest_force_left_ev_per_angstrom": 0.049}, "structure_from_the_learned_potential": {"cubic_cell_side_angstrom": 10.094, "positions_angstrom": {"Al": [[5.979, 9.013, 3.758], [3.462, 2.147, 2.759], [5.867, 3.416, 3.426], [7.665, 9.741, 6.453], [8.936, 7.386, 7.989], [7.675, 4.592, 9.26], [7.078, 5.937, 4.57], [3.557, 4.969, 2.77], [6.429, 0.947, 1.39], [1.034, 3.657, 1.431], [4.102, 7.176, 4.48]], "O": [[9.566, 0.192, 3.046], [2.821, 6.49, 3.491], [3.386, 4.305, 7.814], [2.215, 0.813, 3.272], [1.023, 8.954, 1.642], [9.946, 2.403, 1.247], [8.542, 5.704, 8.162], [7.27, 4.859, 3.115], [4.249, 8.983, 4.205], [6.611, 9.435, 2.162], [7.59, 8.168, 7.192], [3.571, 5.902, 1.154], [6.859, 2.161, 2.565], [9.331, 8.226, 9.475], [2.117, 3.614, 0.017], [2.813, 0.619, 9.609], [6.946, 9.96, 4.868], [1.044, 8.784, 4.472], [9.98, 4.938, 2.106], [1.506, 4.971, 5.228], [4.465, 0.993, 1.642], [7.04, 0.899, 7.496], [9.342, 10.045, 6.01], [5.986, 7.28, 4.197], [4.638, 3.591, 1.959], [1.796, 9.856, 6.881], [3.728, 6.842, 6.178], [7.987, 0.846, 0.447], [4.462, 1.758, 7.389], [8.806, 5.875, 5.056], [0.319, 7.731, 6.916], [9.764, 2.955, 5.029], [4.96, 9.373, 7.207], [4.486, 2.17, 4.23], [6.431, 5.485, 6.176], [2.221, 2.398, 5.926], [3.896, 8.609, 0.688], [0.18, 1.088, 9.082], [5.457, 0.415, 9.603], [4.85, 6.619, 9.237], [6.137, 4.118, 8.558], [6.862, 3.117, 5.11], [7.65, 5.408, 0.66], [2.3, 7.209, 9.201], [2.273, 3.594, 2.73], [4.77, 4.811, 4.144], [0.571, 3.886, 7.256], [8.591, 3.117, 9.148], [8.695, 7.024, 2.538]], "Si": [[8.395, 5.477, 2.06], [4.055, 0.089, 0.357], [5.52, 0.63, 7.928], [9.174, 1.878, 10.009], [3.621, 7.118, 0.08], [1.05, 3.482, 5.704], [1.031, 9.817, 3.037], [0.59, 9.154, 6.065]], "Y": [[5.589, 7.194, 7.302], [3.53, 0.534, 5.52], [4.379, 4.305, 9.838], [8.396, 4.186, 6.481], [1.204, 9.185, 9.311], [2.053, 5.91, 7.27], [8.286, 1.589, 4.133], [0.563, 6.401, 3.84], [4.924, 3.751, 6.222], [1.986, 2.368, 8.303], [8.709, 8.892, 1.391]]}}, "structure_relaxed_by_dft": {"cubic_cell_side_angstrom": 10.094, "positions_angstrom": {"Al": [[5.978, 9.026, 3.777], [3.459, 2.158, 2.765], [5.869, 3.436, 3.395], [7.684, 9.759, 6.448], [8.921, 7.384, 7.966], [7.71, 4.596, 9.277], [7.072, 5.94, 4.567], [3.549, 4.971, 2.759], [6.431, 0.921, 1.369], [1.018, 3.63, 1.463], [4.089, 7.176, 4.466]], "O": [[9.546, 0.131, 3.073], [2.809, 6.488, 3.473], [3.39, 4.306, 7.82], [2.19, 0.817, 3.269], [1.014, 8.982, 1.615], [9.938, 2.357, 1.321], [8.532, 5.705, 8.15], [7.264, 4.875, 3.106], [4.248, 8.988, 4.225], [6.616, 9.427, 2.171], [7.583, 8.175, 7.167], [3.574, 5.914, 1.142], [6.838, 2.173, 2.517], [9.341, 8.216, 9.456], [2.069, 3.614, 0.026], [2.811, 0.63, 9.595], [6.955, 9.996, 4.865], [1.054, 8.765, 4.465], [9.972, 4.923, 2.138], [1.518, 4.961, 5.228], [4.446, 0.986, 1.651], [7.053, 0.896, 7.515], [9.369, 10.053, 6.029], [5.99, 7.296, 4.227], [4.624, 3.592, 1.947], [1.811, 9.815, 6.877], [3.718, 6.822, 6.165], [8.005, 0.812, 0.461], [4.475, 1.761, 7.377], [8.796, 5.86, 5.073], [0.315, 7.707, 6.897], [9.756, 2.978, 5.017], [4.957, 9.374, 7.221], [4.471, 2.172, 4.235], [6.417, 5.472, 6.166], [2.204, 2.396, 5.938], [3.914, 8.624, 0.649], [0.184, 1.083, 9.121], [5.462, 0.475, 9.615], [4.863, 6.604, 9.236], [6.182, 4.103, 8.575], [6.865, 3.113, 5.077], [7.682, 5.452, 0.659], [2.316, 7.201, 9.196], [2.271, 3.595, 2.739], [4.768, 4.827, 4.118], [0.574, 3.897, 7.256], [8.634, 3.131, 9.231], [8.714, 7.024, 2.579]], "Si": [[8.398, 5.494, 2.071], [4.047, 0.114, 0.345], [5.525, 0.632, 7.919], [9.185, 1.862, 10.058], [3.635, 7.124, 0.067], [1.037, 3.479, 5.709], [1.022, 9.815, 3.027], [0.595, 9.133, 6.058]], "Y": [[5.584, 7.19, 7.29], [3.526, 0.54, 5.53], [4.414, 4.326, 9.82], [8.366, 4.187, 6.469], [1.209, 9.174, 9.285], [2.05, 5.886, 7.283], [8.287, 1.62, 4.068], [0.554, 6.383, 3.861], [4.902, 3.751, 6.181], [1.962, 2.392, 8.32], [8.713, 8.873, 1.393]]}}, "run_times": ["a learned potential's quench at 7 K/ps in LAMMPS, 4 melts to a run, 4 runs (399 atoms): 4,811 to 4,878 s each on 4 vCPUs (AMD EPYC).", "a learned potential's quench of 6 small cells in LAMMPS (79 atoms): 283 s on 4 vCPUs (AMD EPYC).", "r²SCAN relaxation, 6 runs (79 to 81 atoms): 22 to 69 s each on 16 vCPUs (AMD EPYC, Intel Xeon).", "r²SCAN single point, 6 runs (79 to 81 atoms): 6 to 12 s each on 16 vCPUs (AMD EPYC).", "HSE06 single point, 6 runs (79 to 81 atoms): 18 to 23 s each on 16 vCPUs (AMD EPYC)."]}